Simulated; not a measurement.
{"formula": "Ni6Ge2Sb", "space_group": "P-62m", "property": "plasma frequency and Fermi velocity", "method": {"name": "r²SCAN", "program": "The DFT code and BoltzTraP2 26.3.1", "known_error": "In our tests on 28 metals, its plasma frequencies missed the measured ones by 13% in the median and were mostly too high, most of all in the magnets Fe and FeSn, at 1.7 and 2.6 times the measured."}, "notes": ["BoltzTraP2 interpolated the bands from 1012 irreducible k-points. The sums over the Fermi surface are at 300 K, without spin–orbit coupling. The plasma frequency is Drude's, unscreened. All electrons are taken to have one mean free path λ, which isn't calculated. Correlations that make electrons heavier are left out."], "values": {"plasma_frequency_eV": 4.04, "rms_fermi_velocity_1e5_m_per_s": 4.97, "resistivity_times_mean_free_path_1e-16_ohm_m2": 15.7, "lowest_plasma_frequency_eV": 3.92, "highest_plasma_frequency_eV": 4.26, "resistivity_times_mean_free_path_along_best_axis_1e-16_ohm_m2": 13.6, "resistivity_times_mean_free_path_along_worst_axis_1e-16_ohm_m2": 17.0}, "structure": {"cell": {"a": 6.651, "c": 2.956}, "sites": [["Ni", "3f", 0.3062, 0, 0], ["Ni", "3g", 0.6198, 0, 0.5], ["Ge", "2c", "1/3", "2/3", 0], ["Sb", "1b", 0, 0, 0.5]], "relaxed_in": "r²SCAN", "starting_structure": "a guess, made by putting other elements into another crystal's structure, and relaxing or resizing it with learned potentials"}, "ground_state": {"method": "r²SCAN", "program": "dft", "energy_above_hull_meV_per_atom": 115, "magnetic_order": "none"}, "notes_on_the_results": {"notes": ["The plasma frequency is 3.92 eV in the ab plane and 4.26 along c, with a root mean square of 4.04. On their own k-mesh, these sums have 0.32 states per eV and atom at the Fermi level.", "The resistivity times λ is 17.0 × 10⁻¹⁶ Ω m² in the ab plane and 13.6 along c, with a harmonic mean of 15.7."]}, "run_times": {"this_property": ["r²SCAN single point with band energies, 2 runs (9 atoms, 468 k-points): 25 s (bands at 72 k-points) and 38 s (bands at 168 k-points) on 4 vCPUs (Intel Xeon).", "r²SCAN single point with band energies, 5 runs (9 atoms, 468 k-points): from 12 s (bands at 320 k-points) to 80 s (bands at 1,012 k-points) on 16 vCPUs, summing to 2.3 min.", "BoltzTraP2, band interpolation and Boltzmann transport, 4 runs (9 atoms, 5 bands): from 8 s (72 irreducible k-points) to 14 s (1,012 irreducible k-points) on 4 vCPUs (Intel Xeon), summing to 39 s.", "Together these used 43 vCPU-minutes."]}}